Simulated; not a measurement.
{"formula": "Ta5GaGe2", "space_group": "I4/mcm", "property": "orbital make-up of the electronic states", "method": {"name": "r²SCAN, with Löwdin's projections of the states", "program": "our DFT code", "known_error": "In our tests on 61 crystals, our DFT code and VASP agreed within 0.05 eV on a centre and 1 point on a share nine times in ten, but another choice of orbitals often changes a share by 10 to 60% of itself, and typically moves a centre by 0.1 eV, or by 0.3 for an early metal's d and 0.7 for a metal's p."}, "notes": ["Our DFT code projects the states on free atoms' orbitals, made orthogonal by Löwdin's method, and our own script averages over energy, so counts and shares are approximate.", "A shell's centre is the mean energy of the middle 80% of its filled states, over all its element's atoms, and its marks are the means around their 10% and 90% points. Its count includes its share of the bonds, so a formally empty shell has one too.", "Energies are from the Fermi level, and states are counted down to −17 eV. A shell may have gaps between its marks, so its centre is a mean and needn't be a level. Weight in a distant band can pull a mark far out, and the centre too.", "Densities of states are of both spins, and are converged to about 5%, except beside narrow peaks and in dips. Those at the Fermi level are averaged over about 0.1 eV, so beside a steep edge they take in its tail.", "The rest of the states lies in shells that aren't named, such as most elements' outer s, or in no orbital, as between the atoms. Most metals' empty p shells aren't projected on, so their neighbours' counts and shares take in part of that weight.", "These states are calculated without spin–orbit coupling, which would split Ta 5d."], "structure": {"cell": {"a": 10.134, "c": 5.136}, "sites": [["Ta", "4b", 0, 0.5, 0.25], ["Ta", "16k", 0.0755, 0.2226, 0], ["Ga", "4a", 0, 0, 0.25], ["Ge", "8h", 0.1657, 0.6657, 0]], "relaxed_in": "r²SCAN", "starting_structure": "a guess, made by putting other elements into a structure that a learned potential had relaxed, and scaling its cell"}, "values": {"filled_shells": {"Ta 5d": {"electrons_per_atom": 4.1, "centre_eV": -2.41, "lower_mark_eV": -6.1, "upper_mark_eV": -0.5}, "Ga 4s": {"electrons_per_atom": 1.0, "centre_eV": -7.74, "lower_mark_eV": -9.9, "upper_mark_eV": -3.5}, "Ga 4p": {"electrons_per_atom": 2.4, "centre_eV": -3.75, "lower_mark_eV": -8.0, "upper_mark_eV": -1.5}, "Ge 4s": {"electrons_per_atom": 1.3, "centre_eV": -9.78, "lower_mark_eV": -11.0, "upper_mark_eV": -6.0}, "Ge 4p": {"electrons_per_atom": 3.0, "centre_eV": -3.9, "lower_mark_eV": -6.1, "upper_mark_eV": -1.8}}, "states_at_the_fermi_level_per_eV_per_atom": 0.63, "mean_states_per_eV_per_atom_in_ranges_from_the_fermi_level": {"−1.5 to 0 eV": 0.63, "−0.3 to 0 eV": 0.6, "0 to 0.3 eV": 0.51, "0 to 1.5 eV": 0.45}, "shares_at_the_fermi_level_percent": {"Ta 5d": 86, "Ge 4p": 5, "Ga 4p": 3, "Ge 4s": 1, "the rest": 6}, "states_at_the_fermi_level_per_eV_per_atom_of_its_element": {"Ta 5d": 0.87, "Ga 4s": 0.01, "Ga 4p": 0.13, "Ge 4s": 0.018, "Ge 4p": 0.11}}, "ground_state": {"method": "r²SCAN", "program": "our DFT code", "energy_above_hull_meV_per_atom": 24, "magnetic_order": "none"}, "notes_on_the_results": {"notes": ["Within 1.5 eV of the Fermi level the density of states, per eV and atom and averaged over about 0.1 eV, is highest (1.12) at the lower end of that range. Within 1.5 eV of the Fermi level it is lowest (0.25) at +0.35 eV.", "The remaining notes are on the crystal's structure and ground state.", "The crystal lies 24 meV per atom above another structure of this formula, one built by analogy with a form of Ta₅GaB₂, in space group I4/mcm too but with its atoms arranged differently.", "Spin–orbit coupling takes the ground state's density of states at the Fermi level from 0.63 to 0.49 per eV per atom."]}, "run_times": {"this_property": ["Our DFT code, r²SCAN single point with density of states (16 atoms, 8×8×8 k-mesh, 14×14×14 k-mesh for the density of states): 39 s on 16 vCPUs (AMD EPYC)."]}}